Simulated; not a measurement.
{"property": "how strain changes a point defect's energies", "host": "monoclinic ZrO2", "formula": "ZrO2", "defect": "Ti on a site of Zr", "symbol": "Ti_Zr", "method": "Plane-wave PAW DFT, in a supercell of 144 sites with one k-point away from Γ, Gaussian smearing of 0.01 eV and no symmetry, at 0 K and without vibrations, dispersion or spin–orbit coupling. Each charge starts from its own lowest site, structure and spin, which a search of many sites, rebonded shapes and random moves had found in r²SCAN and HSE06, without strain and with an older build. HSE06 relaxed the atoms to 0.005 eV/Å without strain, and to 0.01 at each strain of the series. DD-r²SCAN and r²SCAN each moved the atoms again, without strain. Each method has its own lattice and elastic constants, and its cutoff's middle is 510 eV in HSE06, 570 eV in DD-r²SCAN and 570 eV in r²SCAN. DD-r²SCAN is a dielectric-dependent global hybrid on r²SCAN, whose 20.6% of exact exchange is the inverse of r²SCAN's optical permittivity. Each relaxed cell was searched for lower electronic states, with an open shell's net spin held. A strained one starts from the unstrained structure and magnetic order, so another form may come lower under strain. Dipoles come from the stress less the perfect supercell's, averaged over the defect's own symmetry. Charged formation energies have Kumagai and Oba's correction, with r²SCAN's static permittivity and its slope in the strain. Their dipoles take the band edge's own slope, in place of the program's estimated offset.", "known_error": "Against measurements, and as a share of their mean size, HSE06 missed the volumes of 12 dopants in Si, Ge, GaAs and diamond by 20% on average, the pressure shifts of 16 levels in Si, Ge, GaAs and InP by 19%, and the traceless dipoles of 6 defects in Si and diamond by 26%, with every clear sign right. Most of those levels' shifts are largely the band's own. No other host was checked, and so no oxide or nitride.", "definitions": "Strain and stress are positive in tension. The conventional cell's a lies along x and its b in the plane of x and y, and tensors are listed as xx, yy, zz, yz, xz and xy. The elastic dipole is minus the formation energy's slope in the strain, with the atoms' chemical potentials fixed. The relaxation volume is that energy's slope in the pressure, where 1 Å³ is 6.24 meV/GPa. It's the crystal's change of volume at a fixed number of sites. An atom's listed neighbours are only its nearest, and may leave out bonds that are over about a tenth longer. A charged defect's values depend on where its electrons go, and have the Fermi level tied to the valence band's top unless they name the conduction band. Where a strain splits either edge, dipoles and slopes take its mean, while the series takes the highest valence state and the lowest conduction one. Under biaxial strain the crystal is a film on the named plane with a free face, and under uniaxial stress a bar along the named direction with free sides, both by linear elasticity. The values hold only for the printed form and its copies under the host's symmetry. Any form on an unlike site or along an unlike bond wasn't strained, though it can lie close in energy and have slopes of the other sign.", "notes": ["By the search it can also take the charge +1 and +2, at which it wasn't strained.", "All the methods share a supercell and k-point that needn't have the host's symmetry. Where an unpaired electron has nearly equal orbitals to choose from, that can pick one or turn the dipole."], "host_crystal": {"space_group": "P2_1/c", "a_b_c_Å": {"HSE06": [5.15, 5.197, 5.323], "DD-r²SCAN": [5.135, 5.199, 5.305], "r²SCAN": [5.153, 5.225, 5.33]}, "β_in_HSE06_degrees": 99.6, "volume_per_atom_Å3": {"HSE06": 11.71, "DD-r²SCAN": 11.65, "r²SCAN": 11.8}, "bulk_modulus_GPa": {"HSE06": 203, "DD-r²SCAN": 185, "r²SCAN": 176}, "elastic_constants_in_HSE06_GPa": {"C11": 344, "C12": 177, "C13": 107, "C15": 45, "C22": 393, "C23": 170, "C25": -6, "C33": 293, "C35": 1, "C44": 87, "C46": -10, "C55": 92, "C66": 130}, "band_gap_eV": {"HSE06": 5.3, "DD-r²SCAN": 6.02, "r²SCAN": 4.15}, "gap_under_pressure_meV_per_GPa": {"HSE06": -3.6, "DD-r²SCAN": 1.9, "r²SCAN": 0.8}, "dipole_to_add_per_unit_charge_for_the_conduction_band_in_HSE06_eV": [0.1, 3.7, -3.5, 0.0, -2.1, 0.0]}, "states": [{"charge": 0, "net_spin_μB": 0, "structure_in_HSE06": {"point_group_within_0.1_Å": "1", "in_words": "One Ti has 5 O at 1.85 to 2.11 Å and 2 O at 2.34 to 2.36 Å, and lies on a site of Zr, which in the perfect crystal has 7 neighbours at a mean 2.15 Å.", "nearest_atoms_Å": ["Ti 0.00 0.00 0.00", "O 1.04 -1.34 -0.72", "O 1.52 1.12 0.26", "O 0.64 -0.60 1.79", "O -1.60 -1.02 0.90", "O -0.74 1.44 -1.36", "O -1.24 -1.03 -1.69", "O -1.22 1.61 1.22"]}, "Bader_charges_and_volumes_in_HSE06": "Ti +2.43 e and 7.2 Å³; the perfect host's O -1.36 e and 12.7 Å³; the perfect host's Zr +2.73 e and 9.8 Å³", "elastic_dipole_eV": {"HSE06": [-7.8, -8.8, -5.7, 1.2, -0.3, 1.4], "DD-r²SCAN": [-7.9, -9.8, -5.3, 1.0, -0.5, 1.6], "r²SCAN": [-7.3, -9.0, -4.9, 0.9, -0.6, 1.3]}, "relaxation_volume_Å3": {"HSE06": -5.4, "DD-r²SCAN": -5.4, "r²SCAN": -5.3}, "slopes_of_the_formation_energy": {"meV_per_%_of_biaxial_strain": {"(0 0 1)": {"HSE06": 111, "DD-r²SCAN": 122, "r²SCAN": 112}}, "meV_per_%_of_strain_under_uniaxial_stress": {"[1 0 0]": {"HSE06": 34, "DD-r²SCAN": 31, "r²SCAN": 28}}}}, {"charge": -1, "net_spin_μB": 1, "structure_in_HSE06": {"point_group_within_0.04_Å": "1", "in_words": "One Ti has 7 O at 2.02 to 2.32 Å, and lies on a site of Zr, which in the perfect crystal has 7 neighbours at a mean 2.15 Å. The largest moments, in μB, are 0.87 on Ti.", "nearest_atoms_Å": ["Ti 0.00 0.00 0.00", "O -1.17 -1.45 0.79", "O -1.68 1.14 -0.26", "O -0.71 -0.64 -1.82", "O 1.61 -1.10 -0.95", "O 0.67 1.48 1.46", "O 1.14 1.57 -1.18", "O 1.18 -1.05 1.70"]}, "Bader_charges_and_volumes_in_HSE06": "Ti +2.10 e and 8.4 Å³", "elastic_dipole_eV": {"HSE06": [-0.6, -4.9, -4.8, -0.3, -1.1, -0.9], "DD-r²SCAN": [0.1, -5.6, -3.3, -0.3, -1.5, -0.9], "r²SCAN": [-0.4, -5.9, -3.6, -0.3, -1.6, -0.8]}, "relaxation_volume_Å3": {"HSE06": -2.3, "DD-r²SCAN": -1.2, "r²SCAN": -1.7}, "relaxation_volume_with_the_Fermi_level_at_the_conduction_band_Å3": {"HSE06": -1.8, "DD-r²SCAN": -1.5, "r²SCAN": -1.8}, "slopes_of_the_formation_energy": {"meV_per_%_of_biaxial_strain": {"(0 0 1)": {"HSE06": 5, "DD-r²SCAN": 17, "r²SCAN": 21}}, "meV_per_%_of_strain_under_uniaxial_stress": {"[1 0 0]": {"HSE06": -26, "DD-r²SCAN": -35, "r²SCAN": -32}}}}, {"charge": -2, "net_spin_μB": 2, "structure_in_HSE06": {"point_group_within_0.04_Å": "1", "in_words": "One Ti has 7 O at 2.14 to 2.34 Å, and lies on a site of Zr, which in the perfect crystal has 7 neighbours at a mean 2.15 Å. The largest moments, in μB, are 1.53 on Ti.", "nearest_atoms_Å": ["Ti 0.00 0.00 0.00", "O -1.27 -1.53 0.79", "O -1.79 1.14 -0.28", "O -0.81 -0.70 -1.89", "O 0.63 1.54 1.51", "O 1.64 -1.14 -1.03", "O 1.10 1.61 -1.20", "O 1.15 -1.09 1.72"]}, "Bader_charges_and_volumes_in_HSE06": "Ti +1.70 e and 10.1 Å³", "elastic_dipole_eV": {"HSE06": [7.8, 0.6, -2.3, 0.4, -1.9, 0.7], "DD-r²SCAN": [9.6, 0.5, 1.0, 0.4, -2.2, 0.8], "r²SCAN": [6.7, -1.6, -0.7, 0.4, -2.8, 0.3]}, "relaxation_volume_Å3": {"HSE06": 2.0, "DD-r²SCAN": 4.7, "r²SCAN": 3.0}, "relaxation_volume_with_the_Fermi_level_at_the_conduction_band_Å3": {"HSE06": 3.1, "DD-r²SCAN": 4.0, "r²SCAN": 2.7}, "slopes_of_the_formation_energy": {"meV_per_%_of_biaxial_strain": {"(0 0 1)": {"HSE06": -113, "DD-r²SCAN": -99, "r²SCAN": -68}}, "meV_per_%_of_strain_under_uniaxial_stress": {"[1 0 0]": {"HSE06": -88, "DD-r²SCAN": -106, "r²SCAN": -90}}}}], "levels": [{"transition": "(0/-1)", "above_the_valence_band_eV": {"HSE06": 3.75, "DD-r²SCAN": 4.07, "r²SCAN": 3.33}, "growth_of_its_distance_from_the_valence_band_meV_per_GPa": {"HSE06": 19, "DD-r²SCAN": 26, "r²SCAN": 23}, "growth_of_its_distance_from_the_conduction_band_meV_per_GPa": {"HSE06": -23, "DD-r²SCAN": -25, "r²SCAN": -22}}, {"transition": "(-1/-2)", "notes": ["In r²SCAN it lies outside the gap."], "above_the_valence_band_eV": {"HSE06": 5.17, "DD-r²SCAN": 5.53, "r²SCAN": 4.24}, "growth_of_its_distance_from_the_valence_band_meV_per_GPa": {"HSE06": 27, "DD-r²SCAN": 37, "r²SCAN": 29}, "growth_of_its_distance_from_the_conduction_band_meV_per_GPa": {"HSE06": -30, "DD-r²SCAN": -35, "r²SCAN": -28}}], "agreement_of_the_methods": "Each of the defect's volumes and slopes has 3 methods. Of the 15 that aren't close to zero, they agree on every sign, and their range is a median 26% of the largest size. They agree on the order of the charges' volumes.", "series_in_HSE06": {"hydrostatic_pressure": {"volume_change_%": [-1.5, 0.0, 1.5], "pressure_GPa": [2.91, 0.0, -3.05], "band_gap_eV": [5.294, 5.296, 5.311], "charge_0": {"change_in_formation_energy_meV": [-101, 0, 96], "mean_distance_from_Ti_to_its_3_nearest_O_Å": [1.921, 1.917, 1.914]}, "charge_-1": {"change_in_formation_energy_meV": [-32, 0, 50], "mean_distance_from_Ti_to_its_5_nearest_O_Å": [2.091, 2.098, 2.105]}, "charge_-2": {"change_in_formation_energy_meV": [59, 0, -26], "mean_distance_from_Ti_to_its_7_nearest_O_Å": [2.208, 2.223, 2.24]}, "(0/-1)_above_the_valence_band_eV": [3.821, 3.753, 3.708], "(-1/-2)_above_the_valence_band_eV": [5.259, 5.168, 5.092]}, "biaxial_strain_on_(0 0 1)": {"strain_%": [-2.0, -1.0, 0.0, 1.0, 2.0], "stress_GPa": [-8.19, -4.09, 0.0, 3.97, 7.74], "volume_change_per_unit_strain": 1.05, "band_gap_eV": [5.553, 5.396, 5.296, 5.226, 5.17], "rise_of_the_valence_top_beyond_its_mean_slope_meV": [-42, -12, 0, -10, -36], "charge_0": {"change_in_formation_energy_meV": [-254, -121, 0, 103, 184], "mean_distance_from_Ti_to_its_3_nearest_O_Å": [1.914, 1.918, 1.917, 1.915, 1.91]}, "charge_-1": {"change_in_formation_energy_meV": [0, -4, 0, 7, 15], "mean_distance_from_Ti_to_its_5_nearest_O_Å": [2.068, 2.082, 2.098, 2.111, 2.123]}, "charge_-2": {"change_in_formation_energy_meV": [266, 126, 0, -104, -196], "mean_distance_from_Ti_to_its_7_nearest_O_Å": [2.199, 2.21, 2.223, 2.237, 2.25]}, "(0/-1)_above_the_valence_band_eV": [4.006, 3.869, 3.753, 3.657, 3.584], "(-1/-2)_above_the_valence_band_eV": [5.434, 5.297, 5.168, 5.057, 4.957]}, "uniaxial_stress_along_[1 0 0]": {"strain_%": [-1.0, 0.0, 1.0], "stress_GPa": [-2.3, 0.0, 2.43], "volume_change_per_unit_strain": 0.47, "band_gap_eV": [5.296, 5.296, 5.285], "charge_0": {"change_in_formation_energy_meV": [-31, 0, 33], "mean_distance_from_Ti_to_its_3_nearest_O_Å": [1.921, 1.917, 1.914]}, "charge_-1": {"change_in_formation_energy_meV": [20, 0, -25], "mean_distance_from_Ti_to_its_5_nearest_O_Å": [2.092, 2.098, 2.102]}, "charge_-2": {"change_in_formation_energy_meV": [90, 0, -87], "mean_distance_from_Ti_to_its_7_nearest_O_Å": [2.22, 2.223, 2.228]}, "(0/-1)_above_the_valence_band_eV": [3.804, 3.753, 3.695], "(-1/-2)_above_the_valence_band_eV": [5.238, 5.168, 5.106]}}, "run_times": ["HSE06 relaxation and search for lower states of the perfect supercell, in the DFT code (144 atoms): 37 s on one H200.", "HSE06 relaxation and search for lower states, in the DFT code, 3 runs (144 atoms): 32 to 53 s each on one H200.", "HSE06 relaxations and searches for lower states under strain of the perfect supercell, in the DFT code, 2 runs (144 atoms): 54 to 107 s each on one H100.", "HSE06 relaxations and searches for lower states under strain of the perfect supercell, in the DFT code (144 atoms): 51 s on one H200.", "HSE06 relaxations and searches for lower states under strain, in the DFT code, 3 runs (144 atoms): 193 to 331 s each on one H200.", "DD-r²SCAN relaxation and search for lower states of the perfect supercell, in the DFT code (144 atoms): 49 s on one H200.", "DD-r²SCAN relaxation and search for lower states, in the DFT code, 3 runs (144 atoms): 41 to 57 s each on one H200.", "r²SCAN relaxation and search for lower states of the perfect supercell, in the DFT code (144 atoms): 147 s on 8 vCPUs (AMD EPYC).", "r²SCAN relaxation and search for lower states, in the DFT code, 3 runs (144 atoms): 257 to 450 s each on 8 vCPUs (AMD EPYC, Intel Xeon)."]}